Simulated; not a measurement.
{"series": "The 180° wall on (10-10), the zigzag inversion boundary IDB*, in AlN, on its own relaxed lattice, with a defect at (0.333, 0.667, 0) and (0.667, 0.333, 0) of the non-polar parent's cell, in a supercell of 216 sites", "what_changes": "the defect", "about": "These values are gathered from the members' own records, and the series may have further members that aren't given here. A pair of members is compared in the methods that have both. The methods disagree on it if two put it in opposite orders, each by more than any stated margin, and it's otherwise too close to tell if one is within that margin. Signs are counted likewise. A percentage is null where the mean size is within the margin. Agreement between methods doesn't show that they're right.", "quantities": [{"quantity": "the defect's binding energy to the wall, in eV", "methods_and_checks": ["Plane-wave PAW DFT at 0 K in the DFT code. The structures are r²SCAN+rVV10's, and the other methods are single points on those, scaled to their own lattices. No measured binding energy was found. In cells of 1.5 to 2.25 times the area, those of 54 cases in wurtzites changed on average by 7% of their mean size (one more took another form), three in PbTiO₃ by 27% and nine in HfO₂ by 23%."], "members": [{"member": "Sc in place of Al paired with O in place of N, with a charge of +1", "r²SCAN+rVV10": 0.09, "r²SCAN": 0.09, "PBEsol": 0.104, "LDA": 0.101, "HSE06": 0.106}, {"member": "Sc in place of Al paired with a vacancy of N, with a charge of +1", "r²SCAN+rVV10": 0.247, "r²SCAN": 0.236, "PBEsol": 0.232, "LDA": 0.246, "HSE06": 0.259}], "agreement": {"margin": 0.02, "all methods": {"on_each_member's_sign": {"agree": 2, "disagree": 0}, "on_each_pair's_order": {"agree": 1, "disagree": 0}}, "r²SCAN against r²SCAN+rVV10": {"on_each_member's_sign": {"agree": 2, "disagree": 0}, "on_each_pair's_order": {"agree": 1, "disagree": 0}, "mean_difference": -0.0055, "mean_absolute_difference_as_percent_of_the_mean_size": 3.3, "mean_absolute_difference_in_changes_between_members_as_percent_of_their_mean_size": 7.0}, "PBEsol against r²SCAN+rVV10": {"on_each_member's_sign": {"agree": 2, "disagree": 0}, "on_each_pair's_order": {"agree": 1, "disagree": 0}, "mean_difference": -0.0005, "mean_absolute_difference_as_percent_of_the_mean_size": 8.6, "mean_absolute_difference_in_changes_between_members_as_percent_of_their_mean_size": 18.5}, "LDA against r²SCAN+rVV10": {"on_each_member's_sign": {"agree": 2, "disagree": 0}, "on_each_pair's_order": {"agree": 1, "disagree": 0}, "mean_difference": 0.005, "mean_absolute_difference_as_percent_of_the_mean_size": 3.6, "mean_absolute_difference_in_changes_between_members_as_percent_of_their_mean_size": 7.6}, "HSE06 against r²SCAN+rVV10": {"on_each_member's_sign": {"agree": 2, "disagree": 0}, "on_each_pair's_order": {"agree": 1, "disagree": 0}, "mean_difference": 0.014, "mean_absolute_difference_as_percent_of_the_mean_size": 8.3, "mean_absolute_difference_in_changes_between_members_as_percent_of_their_mean_size": 2.5}}}, {"quantity": "the barrier of the step through the defect, as the mean of its two directions, less the clean wall's, in eV", "methods_and_checks": ["Plane-wave PAW DFT at 0 K in the DFT code. The structures are r²SCAN+rVV10's, and the other methods are single points on those, scaled to their own lattices. These barriers are for a periodic cell, and none has been checked against a measurement. In AlN eight defects' effects on one changed by 100% of their mean size, on average, in a cell of twice the area. The wall was held flat, so that all the rows of atoms in one plane reverse together. A wall that moves row by row meets lower barriers."], "members": [{"member": "Sc in place of Al paired with O in place of N, with a charge of +1", "r²SCAN+rVV10": -0.609, "r²SCAN": -0.605, "PBEsol": -0.553, "LDA": -0.584, "HSE06": -0.599}, {"member": "Sc in place of Al paired with a vacancy of N, with a charge of +1", "r²SCAN+rVV10": -0.782, "r²SCAN": -0.781, "PBEsol": -0.718, "LDA": -0.746, "HSE06": -0.75}], "agreement": {"margin": 0.02, "all methods": {"on_each_member's_sign": {"agree": 2, "disagree": 0}, "on_each_pair's_order": {"agree": 1, "disagree": 0}}, "r²SCAN against r²SCAN+rVV10": {"on_each_member's_sign": {"agree": 2, "disagree": 0}, "on_each_pair's_order": {"agree": 1, "disagree": 0}, "mean_difference": 0.0025, "mean_absolute_difference_as_percent_of_the_mean_size": 0.4, "mean_absolute_difference_in_changes_between_members_as_percent_of_their_mean_size": 1.7}, "PBEsol against r²SCAN+rVV10": {"on_each_member's_sign": {"agree": 2, "disagree": 0}, "on_each_pair's_order": {"agree": 1, "disagree": 0}, "mean_difference": 0.06, "mean_absolute_difference_as_percent_of_the_mean_size": 8.6, "mean_absolute_difference_in_changes_between_members_as_percent_of_their_mean_size": 4.6}, "LDA against r²SCAN+rVV10": {"on_each_member's_sign": {"agree": 2, "disagree": 0}, "on_each_pair's_order": {"agree": 1, "disagree": 0}, "mean_difference": 0.0305, "mean_absolute_difference_as_percent_of_the_mean_size": 4.4, "mean_absolute_difference_in_changes_between_members_as_percent_of_their_mean_size": 6.4}, "HSE06 against r²SCAN+rVV10": {"on_each_member's_sign": {"agree": 2, "disagree": 0}, "on_each_pair's_order": {"agree": 1, "disagree": 0}, "mean_difference": 0.021, "mean_absolute_difference_as_percent_of_the_mean_size": 3.0, "mean_absolute_difference_in_changes_between_members_as_percent_of_their_mean_size": 12.7}}}, {"quantity": "the highest climb to pass the defect, in the harder direction, less the clean wall's barrier, in eV", "methods_and_checks": ["Plane-wave PAW DFT at 0 K in the DFT code. The structures are r²SCAN+rVV10's, and the other methods are single points on those, scaled to their own lattices. These barriers are for a periodic cell, and none has been checked against a measurement. In AlN eight defects' effects on one changed by 100% of their mean size, on average, in a cell of twice the area. The wall was held flat, so that all the rows of atoms in one plane reverse together. A wall that moves row by row meets lower barriers."], "members": [{"member": "Sc in place of Al paired with O in place of N, with a charge of +1", "r²SCAN+rVV10": 0.173, "r²SCAN": 0.173, "PBEsol": 0.172, "LDA": 0.169, "HSE06": 0.181}, {"member": "Sc in place of Al paired with a vacancy of N, with a charge of +1", "r²SCAN+rVV10": 0.287, "r²SCAN": 0.276, "PBEsol": 0.26, "LDA": 0.277, "HSE06": 0.29}], "agreement": {"margin": 0.02, "all methods": {"on_each_member's_sign": {"agree": 2, "disagree": 0}, "on_each_pair's_order": {"agree": 1, "disagree": 0}}, "r²SCAN against r²SCAN+rVV10": {"on_each_member's_sign": {"agree": 2, "disagree": 0}, "on_each_pair's_order": {"agree": 1, "disagree": 0}, "mean_difference": -0.0055, "mean_absolute_difference_as_percent_of_the_mean_size": 2.4, "mean_absolute_difference_in_changes_between_members_as_percent_of_their_mean_size": 9.6}, "PBEsol against r²SCAN+rVV10": {"on_each_member's_sign": {"agree": 2, "disagree": 0}, "on_each_pair's_order": {"agree": 1, "disagree": 0}, "mean_difference": -0.014, "mean_absolute_difference_as_percent_of_the_mean_size": 6.1, "mean_absolute_difference_in_changes_between_members_as_percent_of_their_mean_size": 22.8}, "LDA against r²SCAN+rVV10": {"on_each_member's_sign": {"agree": 2, "disagree": 0}, "on_each_pair's_order": {"agree": 1, "disagree": 0}, "mean_difference": -0.007, "mean_absolute_difference_as_percent_of_the_mean_size": 3.0, "mean_absolute_difference_in_changes_between_members_as_percent_of_their_mean_size": 5.3}, "HSE06 against r²SCAN+rVV10": {"on_each_member's_sign": {"agree": 2, "disagree": 0}, "on_each_pair's_order": {"agree": 1, "disagree": 0}, "mean_difference": 0.0055, "mean_absolute_difference_as_percent_of_the_mean_size": 2.4, "mean_absolute_difference_in_changes_between_members_as_percent_of_their_mean_size": 4.4}}}]}